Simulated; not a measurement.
{"series": "Thermal ALD from Ru(CO)5 and Al(N(CH3)2)3 and then H2", "what_changes": "the film or its face", "about": "These values are gathered from the members' own records, and the series may have further members that aren't given here. A pair of members is compared in the methods that have both. The methods disagree on it if two put it in opposite orders, each by more than any stated margin, and it's otherwise too close to tell if one is within that margin. Signs are counted likewise. A percentage is null where the mean size is within the margin. Agreement between methods doesn't show that they're right.", "quantities": [{"quantity": "the lowest temperature at which the precursor by itself goes on depositing its metal, or a carbide, nitride, oxide or phosphide of it, in K", "methods_and_checks": ["Our own mean-field simulations of thermal ALD on one face of the film, every 25 °C from 50 to 650 °C, with rate constants from plane-wave DFT: rev-vdW-DF2's structures and vibrations, and each functional's single points. Doses are 10 Pa of the precursor for 2 s and 100 Pa of each co-reactant for 10 s. optB88-vdW is close kin to rev-vdW-DF2, and RPBE has no dispersion, which can give a molecule a false barrier to landing. The model has only the film's own surface and buries free carbon only where a quantity says so, so it can miss the decomposition that ends a real window. It assumes that by-products never return, so that an uphill cycle can run, that a dose of Si or B limits itself, and that just one layer of a compound film can react in a cycle, and mixes freely. It also assumes that H and a co-reactant's own species don't crowd the precursor's, though in DFT's layers they do. Many windows rest on that, so a note gives rev-vdW-DF2's value with shared crowding where it differs. Each cycle has its own list of steps, whose choice can change a carbon-bearing precursor's growth hundreds of times, and decide whether there is any. A full layer can jam, since a step's products need their whole size in it, which can give a false lack of growth. Growth can be very sensitive to those sizes: making one residue 7% smaller cut one cycle's a hundredfold, and giving fragments that differ only in H their own sizes, in place of one, moved some onsets by over 200 K, in several functionals alike. Growth counts as the film's where it's near its composition, the precursor doesn't go on depositing with its residues, and no one foreign solid stays favoured, with over one atom a nm² of its foreign elements on the face, through all the doses (in unlimited growth, the precursor's) of the last cycle, or of most of the last ones where they swing. One usually is after some dose, so a real film may be impure. Growth doesn't count as self-limited where a longer dose of the precursor, or of a co-reactant with Al or Zn, was found to raise the deposit steeply, to several layers. All four functionals put every checked deposition from a halide, a carbonyl or RuO4 too far uphill, by about half of its enthalpy's mean size, so a lack of growth, or etching, may be false even where they agree. This model missed our pass mark against published processes (70% of each outcome right, and temperatures within 50 K, better than guessing their median and 75% in order). So did an earlier version, whose cases guided its changes. It ran at its own doses, on flat faces, and is fitted to no case, but wasn't built blind to any. Growth counted, self-limited or not, at any temperature that the paper tried, unless one foreign solid stayed favoured. The figures are rev-vdW-DF2's. Its new cases are too few for a pass. Of 6 processes that grew the metal, it grew it in 3, but all of those are just old cases with one more dose. In 6 that grew an oxide or a nitride, it grew no metal, but nothing else either. For 7 precursors, its temperatures of decomposition were a mean 219 K from the published ones (42% of the absolute temperature; +162 K with its sign), or 120 K (23%; +40 K) if their carbon can become graphite, against 85 K for guessing their median. Many of the published ones are only upper bounds, and one is disputed. On the old cases, which are no test of the changes, it grew the metal in 19 of the 24 that did (RPBE in 4, and rev-vdW-DF2 in 2 if every adsorbate crowds every other), and wrongly in 3 of the 11 that didn't. It was off by 78 K (16%; +58 K) in 18 lowest reported temperatures of growth, against 47 K for guessing, and by 267 K (50%; +255 K) in 8 of decomposition, or 126 K (24%; +37 K) with graphite, against 86 K. Temperatures outside 50 to 650 °C count as those ends, and without graphite 9 of the 15 precursors didn't decompose below 650 °C. Most of the processes that grew the metal burn the ligands of Ru, Rh or Ir, and none confirms the model's growth from a chloride, or of a silicide or an aluminide. The model also missed our pass mark on published processes for Co, Cu, Ni, Pt, W and four nitrides, with no silicide or aluminide among them. They were listed beforehand, but the model was then changed after runs on closely related cycles, and a few weren't calculated. In rev-vdW-DF2 it grew the metal in 13 of 15 that did (7 if every adsorbate crowds every other, and 4 in RPBE), though two of those were only a Cu precursor's own decomposition. The count stayed at 13 until more of nitrogen's steps were added, which made it 14, but that came after these results had been seen, so the gain is no test. It grew the metal in just 2 of 12 more that had been set aside as poorer tests. It grew a conducting nitride in 2 of 10 that did, and only from 450 °C. Of 28 that gave an oxide, another nitride or nothing, it wrongly grew the conductor in 11 (4 with that crowding), and nothing in 14. With O₂ or O₃ as the only co-reactant, all 12 processes of Co, Cu, Ni and W really gave oxides, but it gave the metal in 7. It was off by a mean 122 K (23% of the absolute temperature; +89 K with its sign) in 11 lowest reported temperatures of growth, most of all on the nitrides, against 79 K for guessing their median. In 11 temperatures of decomposition, many only bounds and none on Cu or Ni, it was off by 264 K (51%; +264 K), or 135 K (26%; +84 K) with graphite, against 66 K. Those figures count as 650 °C the 2 that didn't grow below that, and the 7 that didn't decompose (1 with graphite)."], "members": [{"member": "RuAl(100)", "note": "Any metal from the precursor by itself grows at this compound face's rates, though it would soon cover the face, so such growth may be false. The precursor's carbon has no sink in the model's main runs, so any that stays shuts the face, and limits the growth by assumption. A lack of deposition by the precursor alone, or a window's upper end, is therefore no sign that it's stable. In the other limit, if its carbon can also become graphite with no barrier, which may be too easy, the precursor alone first goes on depositing at 425 °C in rev-vdW-DF2. Only bare C atoms and chains become graphite, so any other fragments can jam the face, and delay that by over 100 K.", "rev-vdW-DF2": 698.0, "r²SCAN+rVV10": 773.0, "optB88-vdW": 698.0, "RPBE": 798.0}, {"member": "RuAl(110)", "note": "Perhaps lower in RPBE. Any metal from the precursor by itself grows at this compound face's rates, though it would soon cover the face, so such growth may be false. The precursor's carbon has no sink in the model's main runs, so any that stays shuts the face, and limits the growth by assumption. A lack of deposition by the precursor alone, or a window's upper end, is therefore no sign that it's stable. In the other limit, if its carbon can also become graphite with no barrier, which may be too easy, the precursor alone first goes on depositing at 125 °C in rev-vdW-DF2. Only bare C atoms and chains become graphite, so any other fragments can jam the face, and delay that by over 100 K.", "rev-vdW-DF2": 398.0, "r²SCAN+rVV10": 423.0, "optB88-vdW": 373.0, "RPBE": 323.0}], "agreement": {"margin": 25.0, "all methods but RPBE": {"on_each_member's_sign": {"agree": 2, "disagree": 0}, "on_each_pair's_order": {"agree": 1, "disagree": 0}}, "all methods": {"on_each_member's_sign": {"agree": 2, "disagree": 0}, "on_each_pair's_order": {"agree": 1, "disagree": 0}}, "r²SCAN+rVV10 against rev-vdW-DF2": {"on_each_member's_sign": {"agree": 2, "disagree": 0}, "on_each_pair's_order": {"agree": 1, "disagree": 0}, "mean_difference": 50.0, "mean_absolute_difference_as_percent_of_the_mean_size": 9.1, "mean_absolute_difference_in_changes_between_members_as_percent_of_their_mean_size": 16.7}, "optB88-vdW against rev-vdW-DF2": {"on_each_member's_sign": {"agree": 2, "disagree": 0}, "on_each_pair's_order": {"agree": 1, "disagree": 0}, "mean_difference": -12.5, "mean_absolute_difference_as_percent_of_the_mean_size": 2.3, "mean_absolute_difference_in_changes_between_members_as_percent_of_their_mean_size": 8.3}, "RPBE against rev-vdW-DF2": {"on_each_member's_sign": {"agree": 2, "disagree": 0}, "on_each_pair's_order": {"agree": 1, "disagree": 0}, "mean_difference": 12.5, "mean_absolute_difference_as_percent_of_the_mean_size": 16.0, "mean_absolute_difference_in_changes_between_members_as_percent_of_their_mean_size": 58.3}}}, {"quantity": "the lowest temperature at which the precursor by itself goes on depositing if its carbon can also become graphite with no barrier, in K", "methods_and_checks": ["Our own mean-field simulations of thermal ALD on one face of the film, every 25 °C from 50 to 650 °C, with rate constants from plane-wave DFT: rev-vdW-DF2's structures and vibrations, and each functional's single points. Doses are 10 Pa of the precursor for 2 s and 100 Pa of each co-reactant for 10 s. optB88-vdW is close kin to rev-vdW-DF2, and RPBE has no dispersion, which can give a molecule a false barrier to landing. The model has only the film's own surface and buries free carbon only where a quantity says so, so it can miss the decomposition that ends a real window. It assumes that by-products never return, so that an uphill cycle can run, that a dose of Si or B limits itself, and that just one layer of a compound film can react in a cycle, and mixes freely. It also assumes that H and a co-reactant's own species don't crowd the precursor's, though in DFT's layers they do. Many windows rest on that, so a note gives rev-vdW-DF2's value with shared crowding where it differs. Each cycle has its own list of steps, whose choice can change a carbon-bearing precursor's growth hundreds of times, and decide whether there is any. A full layer can jam, since a step's products need their whole size in it, which can give a false lack of growth. Growth can be very sensitive to those sizes: making one residue 7% smaller cut one cycle's a hundredfold, and giving fragments that differ only in H their own sizes, in place of one, moved some onsets by over 200 K, in several functionals alike. Growth counts as the film's where it's near its composition, the precursor doesn't go on depositing with its residues, and no one foreign solid stays favoured, with over one atom a nm² of its foreign elements on the face, through all the doses (in unlimited growth, the precursor's) of the last cycle, or of most of the last ones where they swing. One usually is after some dose, so a real film may be impure. Growth doesn't count as self-limited where a longer dose of the precursor, or of a co-reactant with Al or Zn, was found to raise the deposit steeply, to several layers. All four functionals put every checked deposition from a halide, a carbonyl or RuO4 too far uphill, by about half of its enthalpy's mean size, so a lack of growth, or etching, may be false even where they agree. This model missed our pass mark against published processes (70% of each outcome right, and temperatures within 50 K, better than guessing their median and 75% in order). So did an earlier version, whose cases guided its changes. It ran at its own doses, on flat faces, and is fitted to no case, but wasn't built blind to any. Growth counted, self-limited or not, at any temperature that the paper tried, unless one foreign solid stayed favoured. The figures are rev-vdW-DF2's. Its new cases are too few for a pass. Of 6 processes that grew the metal, it grew it in 3, but all of those are just old cases with one more dose. In 6 that grew an oxide or a nitride, it grew no metal, but nothing else either. For 7 precursors, its temperatures of decomposition were a mean 219 K from the published ones (42% of the absolute temperature; +162 K with its sign), or 120 K (23%; +40 K) if their carbon can become graphite, against 85 K for guessing their median. Many of the published ones are only upper bounds, and one is disputed. On the old cases, which are no test of the changes, it grew the metal in 19 of the 24 that did (RPBE in 4, and rev-vdW-DF2 in 2 if every adsorbate crowds every other), and wrongly in 3 of the 11 that didn't. It was off by 78 K (16%; +58 K) in 18 lowest reported temperatures of growth, against 47 K for guessing, and by 267 K (50%; +255 K) in 8 of decomposition, or 126 K (24%; +37 K) with graphite, against 86 K. Temperatures outside 50 to 650 °C count as those ends, and without graphite 9 of the 15 precursors didn't decompose below 650 °C. Most of the processes that grew the metal burn the ligands of Ru, Rh or Ir, and none confirms the model's growth from a chloride, or of a silicide or an aluminide. The model also missed our pass mark on published processes for Co, Cu, Ni, Pt, W and four nitrides, with no silicide or aluminide among them. They were listed beforehand, but the model was then changed after runs on closely related cycles, and a few weren't calculated. In rev-vdW-DF2 it grew the metal in 13 of 15 that did (7 if every adsorbate crowds every other, and 4 in RPBE), though two of those were only a Cu precursor's own decomposition. The count stayed at 13 until more of nitrogen's steps were added, which made it 14, but that came after these results had been seen, so the gain is no test. It grew the metal in just 2 of 12 more that had been set aside as poorer tests. It grew a conducting nitride in 2 of 10 that did, and only from 450 °C. Of 28 that gave an oxide, another nitride or nothing, it wrongly grew the conductor in 11 (4 with that crowding), and nothing in 14. With O₂ or O₃ as the only co-reactant, all 12 processes of Co, Cu, Ni and W really gave oxides, but it gave the metal in 7. It was off by a mean 122 K (23% of the absolute temperature; +89 K with its sign) in 11 lowest reported temperatures of growth, most of all on the nitrides, against 79 K for guessing their median. In 11 temperatures of decomposition, many only bounds and none on Cu or Ni, it was off by 264 K (51%; +264 K), or 135 K (26%; +84 K) with graphite, against 66 K. Those figures count as 650 °C the 2 that didn't grow below that, and the 7 that didn't decompose (1 with graphite)."], "members": [{"member": "RuAl(100)", "note": "Any metal from the precursor by itself grows at this compound face's rates, though it would soon cover the face, so such growth may be false. The precursor's carbon has no sink in the model's main runs, so any that stays shuts the face, and limits the growth by assumption. A lack of deposition by the precursor alone, or a window's upper end, is therefore no sign that it's stable. In the other limit, if its carbon can also become graphite with no barrier, which may be too easy, the precursor alone first goes on depositing at 425 °C in rev-vdW-DF2. Only bare C atoms and chains become graphite, so any other fragments can jam the face, and delay that by over 100 K.", "rev-vdW-DF2": 698.0, "r²SCAN+rVV10": 773.0, "optB88-vdW": 698.0, "RPBE": 798.0}, {"member": "RuAl(110)", "note": "Perhaps lower in RPBE. Any metal from the precursor by itself grows at this compound face's rates, though it would soon cover the face, so such growth may be false. The precursor's carbon has no sink in the model's main runs, so any that stays shuts the face, and limits the growth by assumption. A lack of deposition by the precursor alone, or a window's upper end, is therefore no sign that it's stable. In the other limit, if its carbon can also become graphite with no barrier, which may be too easy, the precursor alone first goes on depositing at 125 °C in rev-vdW-DF2. Only bare C atoms and chains become graphite, so any other fragments can jam the face, and delay that by over 100 K.", "rev-vdW-DF2": 398.0, "r²SCAN+rVV10": 423.0, "optB88-vdW": 373.0, "RPBE": 323.0}], "agreement": {"margin": 25.0, "all methods but RPBE": {"on_each_member's_sign": {"agree": 2, "disagree": 0}, "on_each_pair's_order": {"agree": 1, "disagree": 0}}, "all methods": {"on_each_member's_sign": {"agree": 2, "disagree": 0}, "on_each_pair's_order": {"agree": 1, "disagree": 0}}, "r²SCAN+rVV10 against rev-vdW-DF2": {"on_each_member's_sign": {"agree": 2, "disagree": 0}, "on_each_pair's_order": {"agree": 1, "disagree": 0}, "mean_difference": 50.0, "mean_absolute_difference_as_percent_of_the_mean_size": 9.1, "mean_absolute_difference_in_changes_between_members_as_percent_of_their_mean_size": 16.7}, "optB88-vdW against rev-vdW-DF2": {"on_each_member's_sign": {"agree": 2, "disagree": 0}, "on_each_pair's_order": {"agree": 1, "disagree": 0}, "mean_difference": -12.5, "mean_absolute_difference_as_percent_of_the_mean_size": 2.3, "mean_absolute_difference_in_changes_between_members_as_percent_of_their_mean_size": 8.3}, "RPBE against rev-vdW-DF2": {"on_each_member's_sign": {"agree": 2, "disagree": 0}, "on_each_pair's_order": {"agree": 1, "disagree": 0}, "mean_difference": 12.5, "mean_absolute_difference_as_percent_of_the_mean_size": 16.0, "mean_absolute_difference_in_changes_between_members_as_percent_of_their_mean_size": 58.3}}}, {"quantity": "the width of the film's window of self-limited growth up to 400 °C, in K (25 for each temperature in it)", "methods_and_checks": ["Our own mean-field simulations of thermal ALD on one face of the film, every 25 °C from 50 to 650 °C, with rate constants from plane-wave DFT: rev-vdW-DF2's structures and vibrations, and each functional's single points. Doses are 10 Pa of the precursor for 2 s and 100 Pa of each co-reactant for 10 s. optB88-vdW is close kin to rev-vdW-DF2, and RPBE has no dispersion, which can give a molecule a false barrier to landing. The model has only the film's own surface and buries free carbon only where a quantity says so, so it can miss the decomposition that ends a real window. It assumes that by-products never return, so that an uphill cycle can run, that a dose of Si or B limits itself, and that just one layer of a compound film can react in a cycle, and mixes freely. It also assumes that H and a co-reactant's own species don't crowd the precursor's, though in DFT's layers they do. Many windows rest on that, so a note gives rev-vdW-DF2's value with shared crowding where it differs. Each cycle has its own list of steps, whose choice can change a carbon-bearing precursor's growth hundreds of times, and decide whether there is any. A full layer can jam, since a step's products need their whole size in it, which can give a false lack of growth. Growth can be very sensitive to those sizes: making one residue 7% smaller cut one cycle's a hundredfold, and giving fragments that differ only in H their own sizes, in place of one, moved some onsets by over 200 K, in several functionals alike. Growth counts as the film's where it's near its composition, the precursor doesn't go on depositing with its residues, and no one foreign solid stays favoured, with over one atom a nm² of its foreign elements on the face, through all the doses (in unlimited growth, the precursor's) of the last cycle, or of most of the last ones where they swing. One usually is after some dose, so a real film may be impure. Growth doesn't count as self-limited where a longer dose of the precursor, or of a co-reactant with Al or Zn, was found to raise the deposit steeply, to several layers. All four functionals put every checked deposition from a halide, a carbonyl or RuO4 too far uphill, by about half of its enthalpy's mean size, so a lack of growth, or etching, may be false even where they agree. This model missed our pass mark against published processes (70% of each outcome right, and temperatures within 50 K, better than guessing their median and 75% in order). So did an earlier version, whose cases guided its changes. It ran at its own doses, on flat faces, and is fitted to no case, but wasn't built blind to any. Growth counted, self-limited or not, at any temperature that the paper tried, unless one foreign solid stayed favoured. The figures are rev-vdW-DF2's. Its new cases are too few for a pass. Of 6 processes that grew the metal, it grew it in 3, but all of those are just old cases with one more dose. In 6 that grew an oxide or a nitride, it grew no metal, but nothing else either. For 7 precursors, its temperatures of decomposition were a mean 219 K from the published ones (42% of the absolute temperature; +162 K with its sign), or 120 K (23%; +40 K) if their carbon can become graphite, against 85 K for guessing their median. Many of the published ones are only upper bounds, and one is disputed. On the old cases, which are no test of the changes, it grew the metal in 19 of the 24 that did (RPBE in 4, and rev-vdW-DF2 in 2 if every adsorbate crowds every other), and wrongly in 3 of the 11 that didn't. It was off by 78 K (16%; +58 K) in 18 lowest reported temperatures of growth, against 47 K for guessing, and by 267 K (50%; +255 K) in 8 of decomposition, or 126 K (24%; +37 K) with graphite, against 86 K. Temperatures outside 50 to 650 °C count as those ends, and without graphite 9 of the 15 precursors didn't decompose below 650 °C. Most of the processes that grew the metal burn the ligands of Ru, Rh or Ir, and none confirms the model's growth from a chloride, or of a silicide or an aluminide. The model also missed our pass mark on published processes for Co, Cu, Ni, Pt, W and four nitrides, with no silicide or aluminide among them. They were listed beforehand, but the model was then changed after runs on closely related cycles, and a few weren't calculated. In rev-vdW-DF2 it grew the metal in 13 of 15 that did (7 if every adsorbate crowds every other, and 4 in RPBE), though two of those were only a Cu precursor's own decomposition. The count stayed at 13 until more of nitrogen's steps were added, which made it 14, but that came after these results had been seen, so the gain is no test. It grew the metal in just 2 of 12 more that had been set aside as poorer tests. It grew a conducting nitride in 2 of 10 that did, and only from 450 °C. Of 28 that gave an oxide, another nitride or nothing, it wrongly grew the conductor in 11 (4 with that crowding), and nothing in 14. With O₂ or O₃ as the only co-reactant, all 12 processes of Co, Cu, Ni and W really gave oxides, but it gave the metal in 7. It was off by a mean 122 K (23% of the absolute temperature; +89 K with its sign) in 11 lowest reported temperatures of growth, most of all on the nitrides, against 79 K for guessing their median. In 11 temperatures of decomposition, many only bounds and none on Cu or Ni, it was off by 264 K (51%; +264 K), or 135 K (26%; +84 K) with graphite, against 66 K. Those figures count as 650 °C the 2 that didn't grow below that, and the 7 that didn't decompose (1 with graphite)."], "members": [{"member": "RuAl(100)", "note": "Any metal from the precursor by itself grows at this compound face's rates, though it would soon cover the face, so such growth may be false. The precursor's carbon has no sink in the model's main runs, so any that stays shuts the face, and limits the growth by assumption. A lack of deposition by the precursor alone, or a window's upper end, is therefore no sign that it's stable. In the other limit, if its carbon can also become graphite with no barrier, which may be too easy, the precursor alone first goes on depositing at 425 °C in rev-vdW-DF2. Only bare C atoms and chains become graphite, so any other fragments can jam the face, and delay that by over 100 K.", "rev-vdW-DF2": 0.0, "r²SCAN+rVV10": 0.0, "optB88-vdW": 0.0, "RPBE": 0.0}, {"member": "RuAl(110)", "note": "Any metal from the precursor by itself grows at this compound face's rates, though it would soon cover the face, so such growth may be false. The precursor's carbon has no sink in the model's main runs, so any that stays shuts the face, and limits the growth by assumption. A lack of deposition by the precursor alone, or a window's upper end, is therefore no sign that it's stable. In the other limit, if its carbon can also become graphite with no barrier, which may be too easy, the precursor alone first goes on depositing at 125 °C in rev-vdW-DF2. Only bare C atoms and chains become graphite, so any other fragments can jam the face, and delay that by over 100 K.", "rev-vdW-DF2": 0.0, "r²SCAN+rVV10": 0.0, "optB88-vdW": 0.0, "RPBE": 0.0}], "agreement": {"margin": 25.0, "all methods but RPBE": {"on_each_member's_sign": {"agree": 0, "disagree": 0, "too_close_to_tell": 2}, "on_each_pair's_order": {"agree": 0, "disagree": 0, "too_close_to_tell": 1}}, "all methods": {"on_each_member's_sign": {"agree": 0, "disagree": 0, "too_close_to_tell": 2}, "on_each_pair's_order": {"agree": 0, "disagree": 0, "too_close_to_tell": 1}}, "r²SCAN+rVV10 against rev-vdW-DF2": {"on_each_member's_sign": {"agree": 0, "disagree": 0, "too_close_to_tell": 2}, "on_each_pair's_order": {"agree": 0, "disagree": 0, "too_close_to_tell": 1}, "mean_difference": 0.0, "mean_absolute_difference_as_percent_of_the_mean_size": null, "mean_absolute_difference_in_changes_between_members_as_percent_of_their_mean_size": null}, "optB88-vdW against rev-vdW-DF2": {"on_each_member's_sign": {"agree": 0, "disagree": 0, "too_close_to_tell": 2}, "on_each_pair's_order": {"agree": 0, "disagree": 0, "too_close_to_tell": 1}, "mean_difference": 0.0, "mean_absolute_difference_as_percent_of_the_mean_size": null, "mean_absolute_difference_in_changes_between_members_as_percent_of_their_mean_size": null}, "RPBE against rev-vdW-DF2": {"on_each_member's_sign": {"agree": 0, "disagree": 0, "too_close_to_tell": 2}, "on_each_pair's_order": {"agree": 0, "disagree": 0, "too_close_to_tell": 1}, "mean_difference": 0.0, "mean_absolute_difference_as_percent_of_the_mean_size": null, "mean_absolute_difference_in_changes_between_members_as_percent_of_their_mean_size": null}}}]}